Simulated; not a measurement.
{"series": "Interstitial C at the 1/2⟨111⟩ screw dislocation in bcc elements", "what_changes": "the host", "about": "These values are gathered from the members' own records, and the series may have further members that aren't given here. A pair of members is compared in the methods that have both. The methods disagree on it if two put it in opposite orders, each by more than any stated margin, and it's otherwise too close to tell if one is within that margin. Signs are counted likewise. A percentage is null where the mean size is within the margin. Agreement between methods doesn't show that they're right.", "quantities": [{"quantity": "the binding energy at the best place found, in eV (positive for attraction)", "methods_and_checks": ["Plane-wave PAW DFT, on periodic arrays of dislocations 1 to 4 nm apart. PBEsol relaxed the structures, or RPBE those of Fe, Co and Ni, and the other methods are single points. This kind of calculation narrowly missed its check against measurements. r²SCAN gave 9 of 13 bindings within a factor of 1.5 (median error 18%), while H in Al, N in Fe, O in Ta and Ag in Al were 36 to 70% too weak. Differences between like cases had 13 of 16 signs right, but a median error of 53%, where 50% was allowed. That covers only the hosts Al, Fe, Ni, Cu, Ag, Ta and W."], "members": [{"member": "Fe", "note": "Its record lists doubts.", "RPBE": 0.57, "r²SCAN": 0.3}, {"member": "Nb", "PBEsol": 0.2, "r²SCAN": 0.17, "RPBE": 0.22}, {"member": "Mo", "PBEsol": 1.4, "r²SCAN": 1.34, "RPBE": 1.26}, {"member": "Ta", "PBEsol": 0.42, "r²SCAN": 0.41, "RPBE": 0.42}, {"member": "W", "PBEsol": 1.72, "r²SCAN": 1.65, "RPBE": 1.56}], "agreement": {"margin": 0.03, "r²SCAN against RPBE": {"on_each_member's_sign": {"agree": 5, "disagree": 0}, "on_each_pair's_order": {"agree": 9, "disagree": 1}, "mean_difference": -0.032, "mean_absolute_difference_as_percent_of_the_mean_size": 12.4, "mean_absolute_difference_in_changes_between_members_as_percent_of_their_mean_size": 24.1}, "PBEsol against RPBE": {"on_each_member's_sign": {"agree": 4, "disagree": 0}, "on_each_pair's_order": {"agree": 6, "disagree": 0}, "mean_difference": 0.07, "mean_absolute_difference_as_percent_of_the_mean_size": 9.2, "mean_absolute_difference_in_changes_between_members_as_percent_of_their_mean_size": 14.0}}}]}